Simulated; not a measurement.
{"title": "Diffusion of Re through Ta₅N₆, as an interstitial", "series": ["Guests in Ta₅N₆, between the sites", "Re in conducting nitrides, between the sites"], "method": "Plane-wave PAW DFT in our DFT code, in a neutral periodic cell of the ideal crystal, of fixed size, at 0 K, with no zero-point energy or spin–orbit coupling. The learned potentials PET-MAD-S 1.6 and PET-OMat-S 1.0 proposed starting structures, and give none of the values. r²SCAN relaxed them with quicker settings: a 2×2×1 k-mesh, a smearing of 0.2 eV, coarser grids, larger cores for a host's late metals, and plane waves that fade out around 390 eV. r²SCAN's energies are single points at those structures, on a 7×7×3 mesh (interpolated from a coarser one) with that cutoff at 510 eV and a search for lower electronic and magnetic states, and are extrapolated from a smearing of 0.1 eV to none. PBEsol, RPBE and optB86b-vdW gave single points on the coarse mesh, with spin only where r²SCAN has moments and with those structures stretched to each one's own lattice, and take r²SCAN's correction for the mesh. Tantalum has 13 valence electrons.", "search": "As the barrier was high, each potential led a search of its own. In the one that is kept, the potential found 69 forms and tried 446 paths between them. Over both, r²SCAN made 52 relaxations, screened the saddles that could matter by single points, and made 39 climbing-image elastic bands, from bent starts. No saddle's vibrations were calculated. The search lets the guest push out a host atom that stays near, but adds no other defect to the ideal crystal. This is diffusion through the perfect lattice, while in a real film grain boundaries are often much faster.", "definitions": "The migration barrier is the highest saddle of the lowest path found on which the guest can travel without end, over the defect's lowest form. The highest saddle over the guest's own element is the solution energy plus the barrier. The guest comes from hexagonal close-packed Re. A relaxation volume is by how much the defect would swell the crystal at a fixed shape (which the bulk modulus also assumes), and directions are on the conventional cell's three axes.", "known_errors": "Interstitials' barriers in compounds haven't been checked against measurements. In tests, a final mesh 1.6 times as dense moved 9 barriers by 0.01 eV on average (0.4% of their size, and 0.03 eV at most), and 21 vacancies' formation energies by 0.03 eV on average (1.4% of their size, and 0.13 eV at most). Cells of twice the size moved 14 barriers by 0.09 eV on average (3.0% of their size, and 0.39 eV at most), and 12 vacancies' formation energies by 0.07 eV on average (2.3% of their size, and 0.29 eV at most). VASP in our DFT code's place moved 7 barriers by 0.01 eV on average (0.3% of their size, and 0.02 eV at most), and 4 vacancies' formation energies by 0.01 eV on average (0.3% of their size, and 0.02 eV at most). The search can miss a lower path or form. Of 53 routes that a test searched again, twice as hard and with other potentials, 4 ended with a saddle or a resting form over 0.1 eV lower, and 2 with one that much higher, by up to 23% of the barrier. ", "host": {"name": "Ta₅N₆", "structure": "Nb₅N₆ type, with ordered metal vacancies", "space_group": "P6_3/mcm (193)", "r²SCAN lattice constants, Å": [5.186, 5.186, 10.42], "r²SCAN bulk modulus, GPa": 306, "supercell": "176 sites, at least 10.37 Å from their images", "formation energy, eV per atom": {"r²SCAN": -1.3, "PBEsol": -1.31, "RPBE": -0.93, "optB86b-vdW": -1.3}, "r²SCAN mean Bader charges, e": {"Ta": 2.05, "N": -1.71}}, "values": {"migration barrier, eV": {"r²SCAN": 3.71, "PBEsol": 3.88, "RPBE": 3.4, "optB86b-vdW": 3.73}, "solution energy, eV": {"r²SCAN": 4.4, "PBEsol": 4.18, "RPBE": 4.62, "optB86b-vdW": 4.17}, "highest saddle over the guest's own element, eV": {"r²SCAN": 8.11, "PBEsol": 8.06, "RPBE": 8.02, "optB86b-vdW": 7.9}, "directions": "That barrier is for travel within the (0 0 1) plane or any equivalent.", "migration barrier in all three dimensions (an upper bound), eV": {"r²SCAN": 5.13, "PBEsol": 5.73, "RPBE": 4.69, "optB86b-vdW": 5.37}, "agreement": "r²SCAN, PBEsol, RPBE and optB86b-vdW put the migration barrier from 3.40 to 3.88 eV, a spread of 13% of r²SCAN's value."}, "rates": {"about": "Each is log₁₀ of a rate in s⁻¹, as ν exp(−E/kT) with that functional's energy. ν is 3.1 THz, the frequency in a sine-shaped well of the limiting hop's r²SCAN height, length and mass. That leaves out the entropy and the number of equivalent hops, which can add two or more decades, and an error of 0.1 eV is 0.75 decades at 400 °C.", "one interstitial's passages over the highest saddle": {"100 °C": {"r²SCAN": -37.6, "PBEsol": -39.9, "RPBE": -33.5, "optB86b-vdW": -37.9}, "400 °C": {"r²SCAN": -15.3, "PBEsol": -16.5, "RPBE": -13.0, "optB86b-vdW": -15.5}, "800 °C": {"r²SCAN": -4.9, "PBEsol": -5.7, "RPBE": -3.5, "optB86b-vdW": -5.0}}}, "the lowest form, in r²SCAN": {"form": "The guest lies off the sites, 2.0 Å from the nearest.", "guest's nearest atoms' distances, Å": {"N": [2.1, 2.11, 2.17, 2.18, 2.25, 2.25], "Ta": [2.67]}, "guest's Bader charge, e": 1.14, "guest's Bader volume, Å³": 12.3, "guest's moment, μB": 0.0, "relaxation volume, Å³": 7.3, "atoms around the guest (x y z from it, Å)": "N 0.64 1.38 -1.45; N 1.55 -0.11 1.43; N 0.60 -1.63 -1.29; N -1.10 1.36 1.29; N -1.90 -0.11 -1.20; N -1.05 -1.58 1.21; Ta 2.28 1.40 0.00; Ta 2.32 -1.56 -0.02; Ta -0.15 2.79 0.02; Ta 1.46 -0.13 -2.73; Ta 0.62 1.35 2.74; Ta 0.62 -1.59 2.70; Ta -1.10 1.34 -2.70; Ta -1.92 -0.12 2.66; Ta -1.09 -1.60 -2.66; Ta -0.23 -3.30 0.02; Ta -2.98 1.48 -0.02; Ta -2.94 -1.68 0.00; N 3.13 -0.12 -1.33; N 1.47 2.82 1.37"}, "the highest saddle, in r²SCAN": {"on a hop in which": "the guest moves 3.14 Å", "guest's nearest atoms' distances, Å": {"N": [1.91, 1.96, 2.13, 2.19]}, "guest's Bader charge, e": 1.25, "guest's Bader volume, Å³": 14.4, "guest's moment, μB": 0.68, "relaxation volume, Å³": 15.0, "atoms around the guest (x y z from it, Å)": "N 0.69 -0.15 -1.77; N -1.40 -0.15 1.36; N 1.27 1.38 1.01; N 1.23 -1.41 1.14; Ta 2.48 -0.17 -0.27; Ta 0.45 -0.04 2.59; N -2.05 1.42 -1.46; N -2.01 -1.57 -1.53; Ta -2.99 -0.18 -0.17; Ta -1.15 -0.05 -2.85; N -1.23 2.91 1.17; N 0.59 2.99 -1.49"}, "path": {"about": "Energies here are r²SCAN's with the quicker settings, over form A, which is the lowest with the final ones. These hops can be repeated without end in this periodic cell, if perhaps not in an endless crystal, and each round advances the guest by 4.49 Å along [1 -1 0] on average.", "forms": {"A": {"energy, eV": 0.0, "form": "The guest lies off the sites, 2.0 Å from the nearest."}, "B": {"energy, eV": 0.04, "form": "The guest is on a site of Ta, 0.15 Å from its centre. An atom of Ta (2.7 Å from the guest) lies off the sites, 2.14 Å from an atom of N."}, "C": {"energy, eV": 0.65, "form": "The guest lies off the sites, 2.01 Å from the nearest. Empty or shared site: Ta (3.1 Å from the guest). An atom of Ta (5.1 Å from the guest) lies off the sites, 2.09 Å from an atom of N."}, "D": {"energy, eV": 1.08, "form": "The guest lies off the sites, 1.98 Å from the nearest. Empty or shared site: Ta (5.7 Å from the guest). An atom of Ta (5.2 Å from the guest) lies off the sites, 2.1 Å from an atom of N."}, "E": {"energy, eV": 1.36, "form": "The guest lies off the sites, 2.03 Å from the nearest. Empty or shared sites: Ta (3.1 Å from the guest), Ta (5.8 Å from the guest). An atom of Ta (5.0 Å from the guest) lies off the sites, 1.94 Å from an atom of N. An atom of Ta (5.2 Å from the guest) lies off the sites, 1.98 Å from an atom of N."}, "F": {"energy, eV": 3.18, "form": "The guest lies off the sites, 2.02 Å from the nearest. Empty or shared sites: Ta (3.1 Å from the guest), Ta (5.8 Å from the guest). An atom of Ta (4.7 Å from the guest) lies off the sites, 1.88 Å from an atom of N. An atom of Ta (5.1 Å from the guest) lies off the sites, 2.11 Å from an atom of N."}}, "hops": [{"from": "B", "to": "C", "in which": "the guest moves 3.14 Å", "top, eV": 3.75}, {"from": "C", "to": "D", "in which": "an atom of Ta moves 2.59 Å", "top, eV": 3.33}, {"from": "D", "to": "C", "in which": "an atom of Ta moves 2.59 Å", "top, eV": 3.33}, {"from": "C", "to": "E", "in which": "an atom of Ta moves 2.68 Å", "top, eV": 3.41}, {"from": "E", "to": "F", "in which": "an atom of Ta moves 1.5 Å", "top, eV": 3.41}, {"from": "F", "to": "C", "in which": "an atom of Ta moves 1.67 Å", "top, eV": 3.3}, {"from": "C", "to": "B", "in which": "the guest moves 3.14 Å", "top, eV": 3.75}]}, "notes_on_the_results": {"doubts": ["In r²SCAN this ideal crystal would gain by forming vacancies at any chemical potentials, so a real one probably differs from it, and nothing is given for an equilibrium."]}, "run_times": ["r²SCAN relaxation of the perfect supercell, in our DFT code (176 atoms): 78 s on 16 vCPUs (AMD EPYC).", "r²SCAN single points at the full cutoff, on the fine mesh with a search for lower electronic states, and on the coarse mesh, in our DFT code (176 atoms): 936 s on 32 vCPUs (Intel Xeon).", "single points in PBEsol, RPBE, optB86b-vdW, in our DFT code (176 atoms): 136 s on 8 vCPUs (AMD EPYC).", "relaxations of a reference crystal or molecule in each functional, in our DFT code, 8 runs (1 to 22 atoms): 5 to 45 s each on 8 vCPUs (AMD EPYC).", "a search for forms and paths with the learned potential PET-MAD-S 1.6, which only proposes structures (177 atoms): 6,422 s on 8 vCPUs (Intel Xeon).", "a stretch of the search for the lowest path, which is many r²SCAN relaxations and elastic bands, in our DFT code, 2 runs (177 atoms): 840 to 1,685 s each on one H100.", "a search for forms and paths with the learned potential PET-OMat-S 1.0, which only proposes structures (177 atoms): 6,665 s on 8 vCPUs (Intel Xeon).", "r²SCAN single points at the full cutoff, on the fine mesh with a search for lower electronic states, and on the coarse mesh, in our DFT code, 4 runs (177 atoms): 34 to 41 s each on one H100.", "single points in PBEsol, RPBE, optB86b-vdW, in our DFT code (177 atoms): 47 s on one H100."]}